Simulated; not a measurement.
{"series": "Wet etching of Hf(OH)₃–OHf(OH)₃ by HF₂⁻", "what_changes": "the number of explicit waters", "about": "These values are gathered from the members' own records, and the series may have further members that aren't given here. A pair of members is compared in the methods that have both. The methods disagree on it if two put it in opposite orders, each by more than any stated margin, and it's otherwise too close to tell if one is within that margin. Signs are counted likewise. A percentage is null where the mean size is within the margin. Agreement between methods doesn't show that they're right.", "quantities": [{"quantity": "the free-energy barrier at 25 °C, in kJ/mol, as the largest rise from the separate reactants, their complex or an intermediate", "methods_and_checks": ["Each cluster is a free molecule, whose name gives the bond that breaks after a dash, or as atoms 1 and 2 of its SMILES, and one step's rate isn't a film's etch rate. The functionals' values are def2-TZVPD single points by PySCF 2.15.1, in SMD water unless another continuum is named, on B3LYP-D4's structures, which a learned potential proposed, and with B3LYP-D4's vibrations. Any CCSD(T) is Psi4 1.11's DLPNO, with MP2's correction to the basis limit and ωB97M-V's solvation. The separate reactants are the cluster alone, and the etchant with its waters, each at 1 mol/L but for water, which is pure. Every method's barrier is along the path whose top is the lowest found by ωB97M-V, though it may start from a minimum beside that path, and every method's highest free energy is on that same path, which needn't be the lowest by the other methods. These calculations missed their check against measurements. ωB97M-V's barriers are 13 kJ/mol (17%) off on average for molecules in water, and order 49 of 53 clearly different pairs rightly, but its differences are about as far off as the measured ones are large. Against films' etch rates it's 27 kJ/mol (30%) off for Si, Ge and their compounds, and 44 (54%) too low for metals' oxides. It orders only 24 of 35 clear pairs of films rightly, and wrongly makes nitride faster than silica in dilute HF, and Ge slower than Si in H₂O₂.", "A metal starts with at most four neighbours here, fewer than it has in many solids, and so may react far more easily than its film. Its levels include its uptake of water, which is taken to be fast, so they aren't like for like with a nonmetal's. It can take up only the case's own few waters, which it shares with any second metal, so it may still have too few.", {"for": ["no further water molecules", "1 further water molecule"], "about": "The continuum alone hydrates a small ion too weakly, so with few waters the separate reactants lie too high, by tens of kJ/mol where there are none, and the levels above them are too low. The barrier can still be much higher, with so little water to carry a proton or hydrate the group that leaves."}], "members": [{"member": "no further water molecules", "note": "Binding first. Its record lists a doubt.", "ωB97M-V": 58.3, "PBE0-D3(BJ)": 56.6, "r²SCAN-D4": 56.0, "LC-ωPBE-D3(BJ)": 60.2, "ωB97M-V in C-PCM": 76.9}, {"member": "1 further water molecule", "note": "Binding first.", "ωB97M-V": 63.0, "PBE0-D3(BJ)": 54.7, "r²SCAN-D4": 55.9, "LC-ωPBE-D3(BJ)": 62.2, "ωB97M-V in C-PCM": 74.5}, {"member": "2 further water molecules", "note": "Binding first.", "ωB97M-V": 63.2, "PBE0-D3(BJ)": 56.9, "r²SCAN-D4": 58.2, "LC-ωPBE-D3(BJ)": 64.4, "ωB97M-V in C-PCM": 73.6}, {"member": "3 further water molecules", "note": "Binding first.", "ωB97M-V": 60.6, "PBE0-D3(BJ)": 55.4, "r²SCAN-D4": 56.6, "LC-ωPBE-D3(BJ)": 62.8, "ωB97M-V in C-PCM": 68.3}, {"member": "4 further water molecules", "note": "Binding first.", "ωB97M-V": 55.6, "PBE0-D3(BJ)": 54.7, "r²SCAN-D4": 49.9, "LC-ωPBE-D3(BJ)": 58.3, "ωB97M-V in C-PCM": 49.4}, {"member": "6 further water molecules", "note": "Binding first.", "ωB97M-V": 55.8, "PBE0-D3(BJ)": 58.6, "r²SCAN-D4": 52.2, "LC-ωPBE-D3(BJ)": 57.5, "ωB97M-V in C-PCM": 58.8}], "agreement": {"margin": 4.0, "all methods": {"on_each_member's_sign": {"agree": 6, "disagree": 0}, "on_each_pair's_order": {"agree": 0, "disagree": 0, "too_close_to_tell": 15}}, "PBE0-D3(BJ) against ωB97M-V": {"on_each_member's_sign": {"agree": 6, "disagree": 0}, "on_each_pair's_order": {"agree": 0, "disagree": 0, "too_close_to_tell": 15}, "mean_difference": -3.27, "mean_absolute_difference_as_percent_of_the_mean_size": 7.1, "mean_absolute_difference_in_changes_between_members_as_percent_of_their_mean_size": 121.5}, "r²SCAN-D4 against ωB97M-V": {"on_each_member's_sign": {"agree": 6, "disagree": 0}, "on_each_pair's_order": {"agree": 5, "disagree": 0, "too_close_to_tell": 10}, "mean_difference": -4.62, "mean_absolute_difference_as_percent_of_the_mean_size": 7.8, "mean_absolute_difference_in_changes_between_members_as_percent_of_their_mean_size": 50.6}, "LC-ωPBE-D3(BJ) against ωB97M-V": {"on_each_member's_sign": {"agree": 6, "disagree": 0}, "on_each_pair's_order": {"agree": 6, "disagree": 0, "too_close_to_tell": 9}, "mean_difference": 1.48, "mean_absolute_difference_as_percent_of_the_mean_size": 2.9, "mean_absolute_difference_in_changes_between_members_as_percent_of_their_mean_size": 33.4}, "ωB97M-V in C-PCM against ωB97M-V": {"on_each_member's_sign": {"agree": 6, "disagree": 0}, "on_each_pair's_order": {"agree": 6, "disagree": 0, "too_close_to_tell": 9}, "mean_difference": 7.5, "mean_absolute_difference_as_percent_of_the_mean_size": 16.1, "mean_absolute_difference_in_changes_between_members_as_percent_of_their_mean_size": 245.9}}}, {"quantity": "the path's highest free energy above the separate reactants at 25 °C, in kJ/mol", "methods_and_checks": ["Each cluster is a free molecule, whose name gives the bond that breaks after a dash, or as atoms 1 and 2 of its SMILES, and one step's rate isn't a film's etch rate. The functionals' values are def2-TZVPD single points by PySCF 2.15.1, in SMD water unless another continuum is named, on B3LYP-D4's structures, which a learned potential proposed, and with B3LYP-D4's vibrations. Any CCSD(T) is Psi4 1.11's DLPNO, with MP2's correction to the basis limit and ωB97M-V's solvation. The separate reactants are the cluster alone, and the etchant with its waters, each at 1 mol/L but for water, which is pure. Every method's barrier is along the path whose top is the lowest found by ωB97M-V, though it may start from a minimum beside that path, and every method's highest free energy is on that same path, which needn't be the lowest by the other methods. These calculations missed their check against measurements. ωB97M-V's barriers are 13 kJ/mol (17%) off on average for molecules in water, and order 49 of 53 clearly different pairs rightly, but its differences are about as far off as the measured ones are large. Against films' etch rates it's 27 kJ/mol (30%) off for Si, Ge and their compounds, and 44 (54%) too low for metals' oxides. It orders only 24 of 35 clear pairs of films rightly, and wrongly makes nitride faster than silica in dilute HF, and Ge slower than Si in H₂O₂.", "A metal starts with at most four neighbours here, fewer than it has in many solids, and so may react far more easily than its film. Its levels include its uptake of water, which is taken to be fast, so they aren't like for like with a nonmetal's. It can take up only the case's own few waters, which it shares with any second metal, so it may still have too few.", {"for": ["no further water molecules", "1 further water molecule"], "about": "The continuum alone hydrates a small ion too weakly, so with few waters the separate reactants lie too high, by tens of kJ/mol where there are none, and the levels above them are too low. The barrier can still be much higher, with so little water to carry a proton or hydrate the group that leaves."}], "members": [{"member": "no further water molecules", "ωB97M-V": 4.2, "PBE0-D3(BJ)": 5.1, "r²SCAN-D4": -5.0, "LC-ωPBE-D3(BJ)": 11.6, "ωB97M-V in C-PCM": 8.5}, {"member": "1 further water molecule", "ωB97M-V": -7.2, "PBE0-D3(BJ)": -1.0, "r²SCAN-D4": -16.3, "LC-ωPBE-D3(BJ)": -0.7, "ωB97M-V in C-PCM": -19.1}, {"member": "2 further water molecules", "ωB97M-V": -14.0, "PBE0-D3(BJ)": -1.2, "r²SCAN-D4": -19.8, "LC-ωPBE-D3(BJ)": -9.2, "ωB97M-V in C-PCM": -51.3}, {"member": "3 further water molecules", "ωB97M-V": -69.6, "PBE0-D3(BJ)": -44.6, "r²SCAN-D4": -68.6, "LC-ωPBE-D3(BJ)": -60.7, "ωB97M-V in C-PCM": -115.7}, {"member": "4 further water molecules", "ωB97M-V": -74.4, "PBE0-D3(BJ)": -43.5, "r²SCAN-D4": -72.7, "LC-ωPBE-D3(BJ)": -66.9, "ωB97M-V in C-PCM": -124.5}, {"member": "6 further water molecules", "ωB97M-V": -100.2, "PBE0-D3(BJ)": -66.4, "r²SCAN-D4": -93.7, "LC-ωPBE-D3(BJ)": -96.6, "ωB97M-V in C-PCM": -145.7}], "agreement": {"margin": 4.0, "all methods": {"on_each_member's_sign": {"agree": 3, "disagree": 1, "too_close_to_tell": 2}, "on_each_pair's_order": {"agree": 13, "disagree": 0, "too_close_to_tell": 2}}, "PBE0-D3(BJ) against ωB97M-V": {"on_each_member's_sign": {"agree": 4, "disagree": 0, "too_close_to_tell": 2}, "on_each_pair's_order": {"agree": 13, "disagree": 0, "too_close_to_tell": 2}, "mean_difference": 18.3, "mean_absolute_difference_as_percent_of_the_mean_size": 40.7, "mean_absolute_difference_in_changes_between_members_as_percent_of_their_mean_size": 32.2}, "r²SCAN-D4 against ωB97M-V": {"on_each_member's_sign": {"agree": 5, "disagree": 1}, "on_each_pair's_order": {"agree": 14, "disagree": 0, "too_close_to_tell": 1}, "mean_difference": -2.48, "mean_absolute_difference_as_percent_of_the_mean_size": 12.4, "mean_absolute_difference_in_changes_between_members_as_percent_of_their_mean_size": 15.1}, "LC-ωPBE-D3(BJ) against ωB97M-V": {"on_each_member's_sign": {"agree": 5, "disagree": 0, "too_close_to_tell": 1}, "on_each_pair's_order": {"agree": 15, "disagree": 0}, "mean_difference": 6.45, "mean_absolute_difference_as_percent_of_the_mean_size": 14.4, "mean_absolute_difference_in_changes_between_members_as_percent_of_their_mean_size": 4.6}, "ωB97M-V in C-PCM against ωB97M-V": {"on_each_member's_sign": {"agree": 6, "disagree": 0}, "on_each_pair's_order": {"agree": 15, "disagree": 0}, "mean_difference": -31.1, "mean_absolute_difference_as_percent_of_the_mean_size": 72.4, "mean_absolute_difference_in_changes_between_members_as_percent_of_their_mean_size": 49.1}}}]}